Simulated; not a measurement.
{"series": "Single impacts of Ar on bare Si₀.₅Ge₀.₅(100), with buckled dimers (p(2×2)), along the normal, aimed at a point 0.1 Å from the highest atom, which is Ge", "what_changes": "the impact's energy", "about": "These values are gathered from the members' own records, and the series may have further members that aren't given here. A pair of members is compared in the methods that have both. The methods disagree on it if two put it in opposite orders, each by more than any stated margin, and it's otherwise too close to tell if one is within that margin. Signs are counted likewise. A percentage is null where the mean size is within the margin. Agreement between methods doesn't show that they're right.", "quantities": [{"quantity": "the share of its energy that the projectile takes away, in %", "methods_and_checks": ["Each value is from one trajectory of a neutral atom into a slab at rest, by Born–Oppenheimer dynamics in VASP in the functional that is named. It hasn't been checked against measurements. The periodic cells are small, which can change what leaves and the damage. Such cells were tested against much larger ones with Ar, on a learned potential. Where either cell lost an atom off its top, both lost as many in about 70%. The counts of broken bonds differed by 28% of their mean. Bonds are judged by distance."], "members": [{"member": "15 eV", "note": "In r²SCAN: The Ar is reflected, and keeps 0.90 eV (6.0% of its energy). Nothing else leaves within 546 fs. Once relaxed, atoms of the slab that have moved by over 1 Å: 2 Ge and 2 Si (the deepest began 4.5 Å beneath the host's top). The furthest move is 4.58 Å. Bonds between its remaining atoms that are broken: 2 Ge–Si, 2 Si–Si and 2 Ge–Ge. New ones: 8 Ge–Si, 3 Ge–Ge and 1 Si–Si (2.34 to 2.88 Å). Its own record lists a doubt.", "r²SCAN": 6.0}, {"member": "25 eV", "note": "In r²SCAN: The Ar is reflected, and keeps 1.83 eV (7.3% of its energy). Nothing else leaves within 518 fs. Once relaxed, atoms of the slab that have moved by over 1 Å: 3 Ge and 2 Si (the deepest began 5.8 Å beneath the host's top), of which 1 took a like atom's place. The furthest move is 4.65 Å. Bonds between its remaining atoms that are broken: 5 Ge–Si, 3 Ge–Ge and 1 Si–Si. New ones: 7 Ge–Ge, 6 Ge–Si and 2 Si–Si (2.36 to 2.84 Å). Its own record lists a doubt.", "r²SCAN": 7.3}, {"member": "35 eV", "note": "In r²SCAN: The Ar is reflected, and keeps 2.79 eV (8.0% of its energy). Nothing else leaves within 486 fs. The impact reaches the slab's back, so the slab wasn't relaxed. Its own record lists a doubt.", "r²SCAN": 8.0}, {"member": "50 eV", "note": "In r²SCAN: The Ar is reflected, and keeps 4.25 eV (8.5% of its energy). Knocked out through the back: Ge and Ge. The impact reaches the slab's back, so the slab wasn't relaxed. Its own record lists a doubt.", "r²SCAN": 8.5}]}, {"quantity": "the projectile's greatest depth beneath the host's highest atom, in Å", "methods_and_checks": ["Each value is from one trajectory of a neutral atom into a slab at rest, by Born–Oppenheimer dynamics in VASP in the functional that is named. It hasn't been checked against measurements."], "members": [{"member": "15 eV", "note": "Its own record lists a doubt.", "r²SCAN": -1.39}, {"member": "25 eV", "note": "Its own record lists a doubt.", "r²SCAN": -1.27}, {"member": "35 eV", "note": "Its own record lists a doubt.", "r²SCAN": -1.19}, {"member": "50 eV", "note": "Its own record lists a doubt.", "r²SCAN": -1.11}]}, {"quantity": "the greatest kinetic energy of any of the slab's atoms, in eV", "methods_and_checks": ["Each value is from one trajectory of a neutral atom into a slab at rest, by Born–Oppenheimer dynamics in VASP in the functional that is named. It hasn't been checked against measurements."], "members": [{"member": "15 eV", "note": "Its own record lists a doubt.", "r²SCAN": 11.76}, {"member": "25 eV", "note": "Its own record lists a doubt.", "r²SCAN": 20.69}, {"member": "35 eV", "note": "Its own record lists a doubt.", "r²SCAN": 29.65}, {"member": "50 eV", "note": "Its own record lists a doubt.", "r²SCAN": 43.13}]}, {"quantity": "the potential energy at the step with the greatest force on the projectile, in eV", "methods_and_checks": ["Single points in VASP on structures from one r²SCAN trajectory for each member, counted from the slab at rest and the projectile far away. All the methods share those structures, and what an impact leaves is partly chance, so their agreement doesn't make a jump between members a trend. No such energy has been checked against a measurement."], "members": [{"member": "15 eV", "note": "Its own record lists a doubt.", "r²SCAN": 9.41, "r²SCAN+rVV10": 9.27, "PBEsol": 8.85, "RPBE": 9.81}, {"member": "25 eV", "note": "Its own record lists a doubt.", "r²SCAN": 15.81, "r²SCAN+rVV10": 15.67, "PBEsol": 15.12, "RPBE": 16.24}, {"member": "35 eV", "note": "Its own record lists a doubt.", "r²SCAN": 22.23, "r²SCAN+rVV10": 22.09, "PBEsol": 21.43, "RPBE": 22.67}, {"member": "50 eV", "note": "Its own record lists a doubt.", "r²SCAN": 31.35, "r²SCAN+rVV10": 31.2, "PBEsol": 30.41, "RPBE": 31.76}], "agreement": {"margin": 0.2, "all methods": {"on_each_member's_sign": {"agree": 4, "disagree": 0}, "on_each_pair's_order": {"agree": 6, "disagree": 0}}, "r²SCAN+rVV10 against r²SCAN": {"on_each_member's_sign": {"agree": 4, "disagree": 0}, "on_each_pair's_order": {"agree": 6, "disagree": 0}, "mean_difference": -0.143, "mean_absolute_difference_as_percent_of_the_mean_size": 0.7, "mean_absolute_difference_in_changes_between_members_as_percent_of_their_mean_size": 0.0}, "PBEsol against r²SCAN": {"on_each_member's_sign": {"agree": 4, "disagree": 0}, "on_each_pair's_order": {"agree": 6, "disagree": 0}, "mean_difference": -0.748, "mean_absolute_difference_as_percent_of_the_mean_size": 3.8, "mean_absolute_difference_in_changes_between_members_as_percent_of_their_mean_size": 1.7}, "RPBE against r²SCAN": {"on_each_member's_sign": {"agree": 4, "disagree": 0}, "on_each_pair's_order": {"agree": 6, "disagree": 0}, "mean_difference": 0.42, "mean_absolute_difference_as_percent_of_the_mean_size": 2.1, "mean_absolute_difference_in_changes_between_members_as_percent_of_their_mean_size": 0.2}}}, {"quantity": "the lasting energy of the relaxed slab and of all that left it, in eV", "methods_and_checks": ["Single points in VASP on structures from one r²SCAN trajectory for each member, counted from the slab at rest and the projectile far away. All the methods share those structures, and what an impact leaves is partly chance, so their agreement doesn't make a jump between members a trend. No such energy has been checked against a measurement. The periodic cells are small, which can change what leaves and the damage. Such cells were tested against much larger ones with Ar, on a learned potential. Where either cell lost an atom off its top, both lost as many in about 70%. The counts of broken bonds differed by 28% of their mean. Bonds are judged by distance."], "members": [{"member": "15 eV", "note": "One k-point couples the damage to its periodic images, so each method's value includes +0.59 eV, by which a shifted 2×2 mesh changes r²SCAN's on the same structures. Its own record lists a doubt.", "r²SCAN": 3.93, "r²SCAN+rVV10": 3.85, "PBEsol": 2.94, "RPBE": 3.33}, {"member": "25 eV", "note": "One k-point couples the damage to its periodic images, so each method's value includes +0.33 eV, by which a shifted 2×2 mesh changes r²SCAN's on the same structures. Its own record lists a doubt.", "r²SCAN": 3.47, "r²SCAN+rVV10": 3.4, "PBEsol": 2.88, "RPBE": 3.05}, {"member": "35 eV", "note": "The impact reaches the slab's back, so the slab wasn't relaxed. Its own record lists a doubt."}, {"member": "50 eV", "note": "The impact reaches the slab's back, so the slab wasn't relaxed. Its own record lists a doubt."}], "agreement": {"margin": 0.3, "all methods": {"on_each_member's_sign": {"agree": 2, "disagree": 0}, "on_each_pair's_order": {"agree": 0, "disagree": 0, "too_close_to_tell": 1}}, "r²SCAN+rVV10 against r²SCAN": {"on_each_member's_sign": {"agree": 2, "disagree": 0}, "on_each_pair's_order": {"agree": 1, "disagree": 0}, "mean_difference": -0.075, "mean_absolute_difference_as_percent_of_the_mean_size": 2.0, "mean_absolute_difference_in_changes_between_members_as_percent_of_their_mean_size": 2.2}, "PBEsol against r²SCAN": {"on_each_member's_sign": {"agree": 2, "disagree": 0}, "on_each_pair's_order": {"agree": 0, "disagree": 0, "too_close_to_tell": 1}, "mean_difference": -0.79, "mean_absolute_difference_as_percent_of_the_mean_size": 21.4, "mean_absolute_difference_in_changes_between_members_as_percent_of_their_mean_size": 87.0}, "RPBE against r²SCAN": {"on_each_member's_sign": {"agree": 2, "disagree": 0}, "on_each_pair's_order": {"agree": 0, "disagree": 0, "too_close_to_tell": 1}, "mean_difference": -0.51, "mean_absolute_difference_as_percent_of_the_mean_size": 13.8, "mean_absolute_difference_in_changes_between_members_as_percent_of_their_mean_size": 39.1}}}]}